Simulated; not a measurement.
{"film": "amorphous In–Ga oxide (In:Ga = 2:1)", "defect": "an oxygen vacancy", "series": "Oxygen vacancies in amorphous In–Ga oxide (In:Ga = 2:1), from site to site", "method": "Plane-wave PAW DFT in our DFT code, at the one k-point (¼, ¼, ¼) and at the film's own fixed lattice. r²SCAN found the structures, with the middle of a smooth cutoff at 330 eV in the searches and then at 540 eV. HSE06, DD-PBE0 and HISS are single points at those structures, at 510 eV. DD-PBE0 has 1/ε∞ = 0.259 of exact exchange, by the film's calculated ε∞, and HISS is a double range-separated hybrid. An even number of electrons was relaxed without spin, and then tested for a lower magnetic state in r²SCAN, but in the hybrids only at saddles with a narrow gap. \"HSE06, relaxed\" is no single point, but has each structure converged again in HSE06. At each charge DFT relaxed starting structures about the site, and for a full shell that stayed there a learned potential proposed more. The lowest form at the site was taken, which needn't be the lowest in the cell. Where hops were searched, it then settled, step by step, into any lower minimum that it reaches with its electrons kept, either over less than 0.2 eV or, if that minimum is no hop away, by a way no higher than its lowest hop. Values are for the settled form unless they say otherwise. A vacancy lies at that O site of the perfect film which is left over when all O are matched to those by the least movement, so it can move while trapped electrons stay on some of the same metals. An ionised one often settles at another site, and its main level then includes that move. Annealing, which wasn't done, would let an ionised one find lower sites and the glass close up further about it, and so raise its levels. A hop moves an O or H by over 1.5 Å to another site, or changes what an H is bonded to. It keeps any trapped electrons at every minimum and saddle on its way, and in r²SCAN has a barrier back of at least 0.15 eV. Its barrier is r²SCAN's highest saddle over the start, with no zero-point energy or correction for images. Where it has several, those within 0.1 eV of that one were tested too, and some lower ones, as where its prefactor is large. Its rate adds the waiting time over any of them that lengthens the wait by a quarter or more in some method. An untested one may still be the slowest. A rate is along that one way, and counts no time in any minimum but the start. A hop's end may fall further. A single hop may be undone, so these aren't the activation energies of diffusion. Climbing-image nudged elastic bands (NEBs) ran towards the likeliest neighbouring minima. A saddle was sought at each hump, and any that converged was relaxed down both sides, until saddles, or NEBs with no hump, joined the two ends, or a few rounds had run. The lowest hops found are given, with each sort of end in turn. Rates are from harmonic transition-state theory with quantum modes and no thermal expansion, times Skodje and Truhlar's tunnelling factor for a parabolic barrier. A prefactor is one saddle's rate divided by exp(−barrier/kT), so it includes the zero-point energy, which the barrier leaves out. Every method's rate has r²SCAN's prefactor, in which any other mode within 15 cm⁻¹ of zero counts as 15. The modes are the whole cell's, at the lower cutoff. Structures and charges are r²SCAN's. In, Ga and Zn count as bonded to O within 2.65, 2.35 and 2.5 Å, and to H within 2.45, 2.2 and 2.25. A bond to O is broken or made if it passes that by 0.15 Å on both sides. Coordinates are in Å from the O, the vacant site, the H or the middle of two H.", "film's_making": "The film is modelled by 8 cubic, periodic and stoichiometric cells of 180 atoms, with no surface and no hydrogen of their own. A learned potential cooled each from a melt, at 10 K/ps from 1,900 to 700 K, at no pressure. r²SCAN relaxed the cells to zero pressure, though a cube keeps a shear stress of about 1 GPa, and aged them: it put a vacancy (neutral, and +2) or a proton at each O, or a hydride beside each metal atom, relaxed, undid that and relaxed again, and kept any form that was over 0.04 eV lower with no O–O or metal–metal bond. A wider search can still find lower ones. A sputtered or ALD film isn't made so, and its structure may differ.", "known_errors": "At 34 sites r²SCAN's search was repeated with twice the effort and another seed. Of their 50 lowest barriers, 37 stayed within 0.05 eV. The rest moved by a median of 24%, and three several-fold, mostly as the defect began in another form. At the full cutoff and with opposite finite differences, 12 hops' r²SCAN prefactors moved by 0.08 of a decade (root mean square; 20%), but the harmonic approximation itself wasn't tested. Converged again in cells eight times as large, in r²SCAN at the lower cutoff, 61 barriers moved by 0.10 eV (root mean square; 12% of their mean), and most where the defect rearranges the film widely. Nine more had saddles whose filled level lay over r²SCAN's conduction edge or within 0.3 eV of it, and at least four of those ionised. Even with their electrons kept at the defect, the nine fell by 25% on average (17% in HSE06 at those structures), and two by over 75%. At the same structures, 31 r²SCAN barriers differed in VASP by 0.05 eV (root mean square; 6%). Against the RPA at the same structures, 36 barriers of defects with H were on average 12% lower in r²SCAN, and 7 to 8% in HSE06 and DD-PBE0, while HISS's scattered by 12%. For 24 of bare vacancies, the root mean square difference was 5% in HSE06 and DD-PBE0, 10% in r²SCAN and 14% in HISS. ", "lab_check": "We found no measured barrier or rate that is known to be this defect's, so these values are unchecked. Models of films' anneals and transistors' drift that were built on like calculations have missed their tests against measurements.", "cell": {"atoms": "In48 Ga24 O108", "side_Å": 13.25, "film's_density_g/cm³": 6.44}, "site": "cell 1, site 134 (In3Ga), an O that was chosen at random, apart from its cell's others", "charges": [{"charge": "+2", "start": {"vacant_O_site_in_the_perfect_film,_which_isn't_the_chosen_one": {"its_metals_(and_how_many_O_each_has)": "Ga at 1.84 Å (4 O), In at 2.18 Å (6 O), In at 2.28 Å (6 O)", "Bader_charge_e": -1.31, "electron's_potential_energy_over_the_mean_at_O_eV": 0.41}}, "search": "12 relaxations at neighbouring places, 16 NEBs and 16 saddles, after pooling with another search in this cell", "hops": [{"hop": "the vacancy moves", "saddles_on_the_way": 2, "at_the_highest": "a rearrangement on the way", "film's_change": {"furthest_move": "O by 1.53 Å", "move_over_0.5_Å": "3 O and 2 In", "bonds_broken": "3 In–O", "bonds_made": "6 In–O"}, "saddle": {"its_unstable_mode_moves_most": "In", "moving_O's_metals": "Ga at 1.84 Å (4 O), In at 2.10 Å (5 O), In at 2.32 Å (6 O)", "atoms_within_3.5_Å_of_the_moving_O_xyz": "O 0.00 0.00 0.00; Ga -1.71 0.34 0.59; In 1.18 -1.58 0.74; In 0.38 -0.29 -2.27; O 1.93 -1.32 -1.21; O -1.62 2.16 0.00; O -1.75 0.30 -2.26; In 1.84 2.26 -0.49; O -0.09 -1.81 2.40; O 1.11 1.71 -2.28; O -2.15 0.35 2.35; O -3.24 -0.53 -0.13; Ga -2.17 2.02 -1.74; O -2.08 -2.75 -0.17", "imaginary_wavenumber_cm⁻¹": 54}, "end": {"metals_about_the_emptied_site": "In2Ga"}, "end_over_the_start_eV": {"r²SCAN": 0.61, "HSE06": 0.79, "DD-PBE0": 0.8, "HISS": 0.95}, "barrier_eV": {"r²SCAN": 0.79, "HSE06": 0.86, "DD-PBE0": 0.86, "HISS": 0.93, "HSE06, relaxed": 0.84}, "barrier's_range_across_methods": {"eV": 0.14, "percent_of_their_mean": 16}, "zero-point_change_eV": 0.0, "rates": {"100 °C": {"prefactor_THz": 2.3, "log10_of_the_rate_per_second": {"r²SCAN": 1.7, "HSE06": 0.8, "DD-PBE0": 0.7, "HISS": -0.2, "HSE06, relaxed": 1.0}, "range_in_decades": 1.9}, "250 °C": {"prefactor_THz": 2.4, "log10_of_the_rate_per_second": {"r²SCAN": 4.7, "HSE06": 4.1, "DD-PBE0": 4.1, "HISS": 3.4, "HSE06, relaxed": 4.2}, "range_in_decades": 1.3}, "400 °C": {"prefactor_THz": 2.4, "log10_of_the_rate_per_second": {"r²SCAN": 6.4, "HSE06": 6.0, "DD-PBE0": 5.9, "HISS": 5.4, "HSE06, relaxed": 6.1}, "range_in_decades": 1.0}}, "notes": ["At the end, relaxing in HSE06 led to another structure, with a move of 0.8 Å, so that has no value.", "In HISS there is little or no barrier back, so the end wouldn't last."]}, {"hop": "the vacancy moves", "saddles_on_the_way": 1, "film's_change": {"furthest_move": "O by 2.60 Å", "move_over_0.5_Å": "4 O and 2 Ga", "bonds_broken": "2 In–O and 1 Ga–O", "bonds_made": "1 In–O"}, "saddle": {"its_unstable_mode_moves_most": "O", "moving_O's_metals": "Ga at 1.83 Å (4 O), Ga at 1.93 Å (5 O), In at 2.07 Å (5 O)", "atoms_within_3.5_Å_of_the_moving_O_xyz": "O 0.00 0.00 0.00; Ga 0.50 0.54 1.67; Ga -0.42 1.72 -0.77; In -0.72 -1.44 -1.30; O 0.51 2.27 0.94; O -1.08 0.53 -2.23; O -0.57 -2.70 0.46; O 2.33 0.29 1.86; In 2.69 -0.50 -1.72; O -0.37 0.19 3.20; O 1.31 -2.20 -2.07; O 0.57 2.71 -2.11", "imaginary_wavenumber_cm⁻¹": 79}, "end": {"metals_about_the_emptied_site": "In2Ga2"}, "end_over_the_start_eV": {"r²SCAN": 0.98, "HSE06": 1.05, "DD-PBE0": 1.05, "HISS": 1.14}, "barrier_eV": {"r²SCAN": 1.29, "HSE06": 1.33, "DD-PBE0": 1.34, "HISS": 1.43, "HSE06, relaxed": 1.32}, "barrier's_range_across_methods": {"eV": 0.13, "percent_of_their_mean": 10}, "zero-point_change_eV": -0.02, "rates": {"100 °C": {"prefactor_THz": 25.0, "log10_of_the_rate_per_second": {"r²SCAN": -4.1, "HSE06": -4.5, "DD-PBE0": -4.6, "HISS": -5.9, "HSE06, relaxed": -4.4}, "range_in_decades": 1.8}, "250 °C": {"prefactor_THz": 26.0, "log10_of_the_rate_per_second": {"r²SCAN": 1.0, "HSE06": 0.6, "DD-PBE0": 0.5, "HISS": -0.3, "HSE06, relaxed": 0.7}, "range_in_decades": 1.3}, "400 °C": {"prefactor_THz": 26.0, "log10_of_the_rate_per_second": {"r²SCAN": 3.7, "HSE06": 3.5, "DD-PBE0": 3.4, "HISS": 2.7, "HSE06, relaxed": 3.5}, "range_in_decades": 1.0}}, "notes": ["At the end, relaxing in HSE06 led to another structure, with a move of 1.6 Å, so that has no value."]}, {"hop": "the vacancy moves", "saddles_on_the_way": 1, "film's_change": {"furthest_move": "O by 2.46 Å", "move_over_0.5_Å": "2 O", "bonds_broken": "3 In–O and 1 Ga–O", "bonds_made": "3 In–O and 3 Ga–O"}, "saddle": {"its_unstable_mode_moves_most": "O", "moving_O's_metals": "In at 2.09 Å (5 O), In at 2.24 Å (6 O), In at 2.35 Å (6 O)", "atoms_within_3.5_Å_of_the_moving_O_xyz": "O 0.00 0.00 0.00; In 1.19 1.26 -1.15; In -1.82 1.29 0.16; In 0.61 -1.68 1.52; Ga 1.06 1.56 1.94; O 0.06 -2.75 -0.20; O 1.95 -0.15 2.07; O -0.63 2.47 -1.32; O -0.57 2.33 1.59; O 2.73 -0.26 -0.89; O -2.85 -0.30 -0.84; In -1.82 -2.17 -0.99; O -2.59 0.09 1.69; O 1.94 2.43 0.52; In 1.91 -2.29 -1.26", "imaginary_wavenumber_cm⁻¹": 85}, "end": {"metals_about_the_emptied_site": "In4"}, "end_over_the_start_eV": {"r²SCAN": 1.12, "HSE06": 1.16, "DD-PBE0": 1.17, "HISS": 1.31}, "barrier_eV": {"r²SCAN": 1.35, "HSE06": 1.44, "DD-PBE0": 1.46, "HISS": 1.65, "HSE06, relaxed": 1.42}, "barrier's_range_across_methods": {"eV": 0.3, "percent_of_their_mean": 21}, "zero-point_change_eV": -0.04, "rates": {"100 °C": {"prefactor_THz": 60.0, "log10_of_the_rate_per_second": {"r²SCAN": -4.5, "HSE06": -5.7, "DD-PBE0": -5.9, "HISS": -8.6, "HSE06, relaxed": -5.4}, "range_in_decades": 4.1}, "250 °C": {"prefactor_THz": 52.0, "log10_of_the_rate_per_second": {"r²SCAN": 0.7, "HSE06": -0.1, "DD-PBE0": -0.3, "HISS": -2.2, "HSE06, relaxed": 0.0}, "range_in_decades": 2.9}, "400 °C": {"prefactor_THz": 49.0, "log10_of_the_rate_per_second": {"r²SCAN": 3.6, "HSE06": 2.9, "DD-PBE0": 2.8, "HISS": 1.3, "HSE06, relaxed": 3.0}, "range_in_decades": 2.3}}, "notes": ["At the end, relaxing in HSE06 led to another structure, with a move of 0.8 Å, so that has no value."]}, {"hop": "the vacancy moves", "saddles_on_the_way": 1, "film's_change": {"furthest_move": "O by 2.24 Å", "move_over_0.5_Å": "5 O and 1 In", "bonds_broken": "5 In–O and 2 Ga–O", "bonds_made": "5 In–O and 3 Ga–O"}, "saddle": {"its_unstable_mode_moves_most": "O", "moving_O's_metals": "In at 2.06 Å (5 O), In at 2.15 Å (6 O), In at 2.15 Å (6 O)", "atoms_within_3.5_Å_of_the_moving_O_xyz": "O 0.00 0.00 0.00; In -0.92 1.24 -1.37; In -0.57 -1.77 -1.07; In 1.69 -0.58 1.20; O -0.08 -0.13 2.49; Ga -0.83 1.56 2.00; O 0.57 -2.49 0.84; O 0.55 -0.73 -2.53; O -0.13 2.63 0.64; O -2.23 -0.39 -1.72; In -1.23 -1.86 1.98; Ga 2.27 -0.54 -2.16; O 2.30 1.48 1.74; O 3.20 -0.37 -0.43; O -2.15 -2.43 0.27", "imaginary_wavenumber_cm⁻¹": 84}, "end": {"metals_about_the_emptied_site": "In2Ga"}, "end_over_the_start_eV": {"r²SCAN": 0.42, "HSE06": 0.53, "DD-PBE0": 0.55, "HISS": 0.76, "HSE06, relaxed": 0.5}, "barrier_eV": {"r²SCAN": 1.61, "HSE06": 1.66, "DD-PBE0": 1.68, "HISS": 1.88, "HSE06, relaxed": 1.65}, "barrier's_range_across_methods": {"eV": 0.28, "percent_of_their_mean": 16}, "zero-point_change_eV": -0.05, "rates": {"100 °C": {"prefactor_THz": 43.0, "log10_of_the_rate_per_second": {"r²SCAN": -8.1, "HSE06": -8.9, "DD-PBE0": -9.1, "HISS": -11.8, "HSE06, relaxed": -8.7}, "range_in_decades": 3.8}, "250 °C": {"prefactor_THz": 35.0, "log10_of_the_rate_per_second": {"r²SCAN": -1.9, "HSE06": -2.5, "DD-PBE0": -2.7, "HISS": -4.6, "HSE06, relaxed": -2.4}, "range_in_decades": 2.7}, "400 °C": {"prefactor_THz": 32.0, "log10_of_the_rate_per_second": {"r²SCAN": 1.5, "HSE06": 1.0, "DD-PBE0": 0.9, "HISS": -0.6, "HSE06, relaxed": 1.1}, "range_in_decades": 2.1}}}]}], "note_on_the_runs": "A run of rough relaxations has up to four, with the time of all and the steps of the longest.", "run_times": ["rough r²SCAN relaxations of a search, in our DFT code, 3 runs (179 atoms): 370 to 717 s each on 8 vCPUs (AMD EPYC).", "rough r²SCAN bands, with their saddles and descents, in our DFT code, 16 runs (179 atoms): 150 to 1,267 s each on 8 vCPUs (AMD EPYC, Intel Xeon).", "a rough r²SCAN saddle and its descents, in our DFT code, 2 runs (179 atoms): 313 to 345 s each on 4 vCPUs (AMD EPYC, AMD EPYC 9755).", "r²SCAN saddle search and single point, in our DFT code, 4 runs (179 atoms): 278 to 555 s each on 8 vCPUs (AMD EPYC, AMD EPYC 9755).", "single points in HSE06, DD-PBE0, HISS, with the search for lower states, in our DFT code, 2 runs (179 atoms): 39 s each on one H100.", "HSE06 saddle search and single point, in our DFT code (179 atoms): 32 s on one H100.", "r²SCAN relaxation and single point, in our DFT code, 4 runs (179 atoms): 181 to 322 s each on 8 vCPUs (AMD EPYC, AMD EPYC 9755).", "HSE06 relaxation and single point, in our DFT code (179 atoms): 25 s on one H100.", "the whole cell's rough r²SCAN force constants, by finite differences, in our DFT code, 4 runs (179 atoms): 178 to 186 s each on one H200.", "the whole cell's rough r²SCAN force constants, by finite differences, in our DFT code (179 atoms): 197 s on one H100.", "single points in HSE06, DD-PBE0, HISS, with the search for lower states, in our DFT code, 6 runs (179 atoms): 37 to 40 s each on one H200.", "HSE06 saddle search and single point, in our DFT code, 3 runs (179 atoms): 29 to 31 s each on one H200.", "HSE06 relaxation and single point, in our DFT code, 3 runs (179 atoms): 21 to 32 s each on one H200."]}